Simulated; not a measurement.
{"formula": "AuSb2O6", "space_group": "P2_1/c", "property": "Bader charges", "method": {"name": "r²SCAN, with Bader's analysis of the density", "program": "our DFT code", "known_error": "In our tests on over 100 crystals, our DFT code's and VASP's mean charges of an element differed by 0.01 e in the median, and by about 0.3 e at most, in perchlorates, where our DFT code's match a calculation with all the electrons."}, "notes": ["Sites are numbered by element in the order of the structure's list, and are given only where an element's atoms differ by 0.05 e or more.", "A Bader charge is not an oxidation state: in a salt it's usually smaller, and in an alloy it also counts how the atoms share the space.", "Our own script averages the atoms' charges, and gives any maximum of the density on a bond between two like atoms of a non-metal or metalloid to those atoms.", "Electrons between the atoms, as in an electride, count as an atom's unless the density has a maximum there.", "The values leave out spin–orbit coupling.", "The remaining notes are on the crystal's structure and ground state.", "Without a U, r²SCAN can turn an insulating oxide or halide with moments into a metal.", "r²SCAN can give a metal moments that are too large, or that the real one lacks, and can choose the wrong order."], "caution": "The crystal's structure or ground state is in some doubt; see the notes after the results.", "structure": {"cell": {"a": 4.805, "b": 4.778, "c": 10.656, "beta": 114.89}, "sites": [["Au", "2a", 0, 0, 0], ["Sb", "4e", 0.3335, 0.0296, 0.3315], ["O", "4e", 0.0046, 0.1905, 0.8212], ["O", "4e", 0.3256, 0.6914, 0.9934], ["O", "4e", 0.3747, 0.2147, 0.6973]], "relaxed_in": "r²SCAN", "starting_structure": "a guess, made by putting other elements into another crystal's structure, and relaxing or resizing it with learned potentials"}, "values": {"mean_charges_e": {"Au": 1.05, "Sb": 3.05, "O": -1.19}, "charges_of_unlike_sites_e": {"O1": -1.17, "O2": -1.15, "O3": -1.25}, "mean_basin_volumes_Å3": {"Au": 16.8, "Sb": 9.4, "O": 12.6}}, "ground_state": {"method": "r²SCAN", "program": "our DFT code", "energy_above_hull_meV_per_atom": 95, "magnetic_order": "antiferromagnetic"}, "notes_on_the_results": {"notes": ["The remaining notes are on the crystal's structure and ground state.", "Learned potentials relaxed some other structures of this formula and put them higher, and DFT didn't calculate them, so one may still be lower."]}, "run_times": {"this_property": ["Our DFT code, r²SCAN single point with Bader charges (36 atoms, 224 k-points, spin-polarised): 1.7 min on 16 vCPUs (AMD EPYC)."]}}